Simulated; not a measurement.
{"series": "Pairs of Cd on a site of Ga with a defect on a site of Ga in zinc-blende GaP, at the charge 0", "what_changes": "the partner", "about": "These values are gathered from the members' own records, and the series may have further members that aren't given here. A pair of members is compared in the methods that have both. The methods disagree on it if two put it in opposite orders, each by more than any stated margin, and it's otherwise too close to tell if one is within that margin. Signs are counted likewise. A percentage is null where the mean size is within the margin. Agreement between methods doesn't show that they're right.", "quantities": [{"quantity": "the relaxation volume, in Å³", "methods_and_checks": ["Plane-wave PAW DFT, from supercells' stresses, with each method on its own lattice. Against measurements, and as a share of their mean size, HSE06 missed the volumes of 12 dopants in Si, Ge, GaAs and diamond by 20% on average, the pressure shifts of 16 levels in Si, Ge, GaAs and InP by 19%, and the traceless dipoles of 6 defects in Si and diamond by 26%, with every clear sign right. Most of those levels' shifts are largely the band's own. No other host was checked, and so no oxide or nitride."], "members": [{"member": "Mg on a site of Ga", "HSE06": 15.7, "DD-r²SCAN": 15.9, "r²SCAN": 16.0}, {"member": "Si on a site of Ga", "HSE06": 4.5, "DD-r²SCAN": 5.0, "r²SCAN": 5.1}, {"member": "Zn on a site of Ga", "HSE06": 8.3, "DD-r²SCAN": 7.8, "r²SCAN": 7.5}], "agreement": {"margin": 0.7, "all methods": {"on_each_member's_sign": {"agree": 3, "disagree": 0}, "on_each_pair's_order": {"agree": 3, "disagree": 0}}, "DD-r²SCAN against HSE06": {"on_each_member's_sign": {"agree": 3, "disagree": 0}, "on_each_pair's_order": {"agree": 3, "disagree": 0}, "mean_difference": 0.0667, "mean_absolute_difference_as_percent_of_the_mean_size": 4.2, "mean_absolute_difference_in_changes_between_members_as_percent_of_their_mean_size": 8.9}, "r²SCAN against HSE06": {"on_each_member's_sign": {"agree": 3, "disagree": 0}, "on_each_pair's_order": {"agree": 3, "disagree": 0}, "mean_difference": 0.0333, "mean_absolute_difference_as_percent_of_the_mean_size": 6.0, "mean_absolute_difference_in_changes_between_members_as_percent_of_their_mean_size": 12.5}}}]}